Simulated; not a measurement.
{"series": "Adsorption of C4F6 on the Cl-ended (100) faces of Si and Ge", "what_changes": "the share of Ge", "about": "These values are gathered from the members' own records, and the series may have further members that aren't given here. A pair of members is compared in the methods that have both. The methods disagree on it if two put it in opposite orders, each by more than any stated margin, and it's otherwise too close to tell if one is within that margin. Signs are counted likewise. A percentage is null where the mean size is within the margin. Agreement between methods doesn't show that they're right.", "quantities": [{"quantity": "adsorption energy, in eV", "methods_and_checks": ["Plane-wave PAW DFT, with one adsorbate in a periodic slab's cell. A learned potential proposed the poses, r²SCAN+rVV10 relaxed the best, and the other functionals took its lowest structure, which they relaxed again on metals and left as it was elsewhere, so another form may be lower in them. Each value is for the lowest structure found in which the adsorbate stays whole, counted from the clean slab and the free adsorbate, and is negative for binding. A member that reacted in every start, or in effect in its lowest structure, is missing. Reactions weren't searched for and no barrier was calculated, so a member with no remark on a lower product may be only metastable too. Members can also differ in their cell, as each one's coverage shows, and unlike surfaces in their slab's thickness and in how fully they're ended."], "members": [{"member": "Si(100)-(2×1), with one Cl on each dimer atom", "note": "0.8 per nm²; no bond to the surface; its class is unchecked against measurements", "r²SCAN+rVV10": -0.34, "rev-vdW-DF2": -0.27, "RPBE-D3": -0.23, "HSE06-D3": -0.27, "ωB97M-V": -0.33}, {"member": "Si₀.₅Ge₀.₅(100)-(2×1), with one Cl on each dimer atom", "note": "0.8 per nm²; no bond to the surface; its class is unchecked against measurements", "r²SCAN+rVV10": -0.34, "rev-vdW-DF2": -0.26, "RPBE-D3": -0.21, "HSE06-D3": -0.27, "ωB97M-V": -0.34}, {"member": "Ge(100)-(2×1), with one Cl on each dimer atom", "note": "0.8 per nm²; no bond to the surface; its class is unchecked against measurements", "r²SCAN+rVV10": -0.34, "rev-vdW-DF2": -0.26, "RPBE-D3": -0.22, "HSE06-D3": -0.27, "ωB97M-V": -0.32}], "agreement": {"margin": 0.05, "all methods": {"on_each_member's_sign": {"agree": 3, "disagree": 0}, "on_each_pair's_order": {"agree": 0, "disagree": 0, "too_close_to_tell": 3}}, "rev-vdW-DF2 against r²SCAN+rVV10": {"on_each_member's_sign": {"agree": 3, "disagree": 0}, "on_each_pair's_order": {"agree": 0, "disagree": 0, "too_close_to_tell": 3}, "mean_difference": 0.0767, "mean_absolute_difference_as_percent_of_the_mean_size": 22.5, "mean_absolute_difference_in_changes_between_members_as_percent_of_their_mean_size": null}, "RPBE-D3 against r²SCAN+rVV10": {"on_each_member's_sign": {"agree": 3, "disagree": 0}, "on_each_pair's_order": {"agree": 0, "disagree": 0, "too_close_to_tell": 3}, "mean_difference": 0.12, "mean_absolute_difference_as_percent_of_the_mean_size": 35.3, "mean_absolute_difference_in_changes_between_members_as_percent_of_their_mean_size": null}, "HSE06-D3 against r²SCAN+rVV10": {"on_each_member's_sign": {"agree": 3, "disagree": 0}, "on_each_pair's_order": {"agree": 0, "disagree": 0, "too_close_to_tell": 3}, "mean_difference": 0.07, "mean_absolute_difference_as_percent_of_the_mean_size": 20.6, "mean_absolute_difference_in_changes_between_members_as_percent_of_their_mean_size": null}, "ωB97M-V against r²SCAN+rVV10": {"on_each_member's_sign": {"agree": 3, "disagree": 0}, "on_each_pair's_order": {"agree": 0, "disagree": 0, "too_close_to_tell": 3}, "mean_difference": 0.01, "mean_absolute_difference_as_percent_of_the_mean_size": 2.9, "mean_absolute_difference_in_changes_between_members_as_percent_of_their_mean_size": null}}}]}